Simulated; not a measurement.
{"series": "Mo clusters on bare GaAs(110)", "what_changes": "the number of atoms", "about": "These values are gathered from the members' own records, and the series may have further members that aren't given here. A pair of members is compared in the methods that have both. The methods disagree on it if two put it in opposite orders, each by more than any stated margin, and it's otherwise too close to tell if one is within that margin. Signs are counted likewise. A percentage is null where the mean size is within the margin. Agreement between methods doesn't show that they're right.", "quantities": [{"quantity": "energy per atom over the bulk metal, in eV", "methods_and_checks": ["Slab DFT in our DFT code, on the lowest flat and heaped clusters that a search with learned potentials and DFT found. Each semilocal method relaxed those, and any hybrid's or VASP's values are single points. A positive binding is a gain. One that breaks or much stretches a bond of the slab counts as reacted, and is used only where no other was found, or where most clusters react. A cluster is heaped if an atom sits on top of others, or stands over 1.2 Å above one and clearly further from the slab, so an upright one counts. Any other is called flat, and can be tilted, puckered or even three-dimensional. Either may be a saddle. This method missed our own marks against measurements. In r²SCAN+rVV10, dimers' binding on metals had a median error of 47% (0.09 eV; always guessing the measured median gives 34%), too strong in 6 of 14, with the right sign in 10 of 11 changes over 0.1 eV. Lone atoms' binding, nearly all on metals, had a median error of 26% (0.53 eV; always guessing the measured median gives 15%), too strong in 21 of 26, with the right sign in 48 of 62 changes over 0.1 eV. Whether the flat cluster of six is the lower gave the observed wetting in 50 of 59 pairs, and wrongly said 'wets' in 9 and 'does not wet' in 0, while guessing that metals alone are wetted gets 50. No nitride, silica or passivated face was among these. The search can miss a form's lowest cluster, and the slab, its mesh or a sheet's cell can be too small. A search of twice the effort from another seed, on 25 random pairs whose surface mostly stays intact, ended over 0.1 eV lower for 8 of 129 structures and as much higher for 1 (by at most 1.2 eV, or 11% of that one's binding against free atoms). It found 6 forms that the first hadn't, and missed 3. With a denser mesh (and a metal one layer thicker) or a wider sheet, the binding per atom of 12 clusters of four against free atoms moved by at most 0.09 eV (2%). Heaped less flat moved by at most 0.11 eV (10% of its mean size), but for one case whose new search missed the lowest heap, by 2.0 eV."], "members": [{"member": "2 atoms", "note": "The surface reacts, and a lower structure may well have been missed.", "r²SCAN+rVV10": 2.22, "PBEsol": 1.94, "rev-vdW-DF2": 2.04}, {"member": "3 atoms", "note": "The surface reacts, and a lower structure may well have been missed.", "r²SCAN+rVV10": 1.98, "PBEsol": 1.85, "rev-vdW-DF2": 1.86}], "agreement": {"margin": 0.04, "all methods": {"on_each_member's_sign": {"agree": 2, "disagree": 0}, "on_each_pair's_order": {"agree": 1, "disagree": 0}}, "PBEsol against r²SCAN+rVV10": {"on_each_member's_sign": {"agree": 2, "disagree": 0}, "on_each_pair's_order": {"agree": 1, "disagree": 0}, "mean_difference": -0.205, "mean_absolute_difference_as_percent_of_the_mean_size": 9.8, "mean_absolute_difference_in_changes_between_members_as_percent_of_their_mean_size": 62.5}, "rev-vdW-DF2 against r²SCAN+rVV10": {"on_each_member's_sign": {"agree": 2, "disagree": 0}, "on_each_pair's_order": {"agree": 1, "disagree": 0}, "mean_difference": -0.15, "mean_absolute_difference_as_percent_of_the_mean_size": 7.1, "mean_absolute_difference_in_changes_between_members_as_percent_of_their_mean_size": 25.0}}}]}